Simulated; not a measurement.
{"reaction": "ZnCl2 + Zn(C2H5)2 → Zn(C2H5)Cl + Zn(C2H5)Cl", "what": "Exchange of ligands in the gas: Cl on Zn changes places with C2H5 on the Zn of Zn(C2H5)2.", "about": "One reaction of two uncharged molecules in the gas. The first is a precursor for atomic layer or chemical vapour deposition, a fragment of one or the product of its earlier exchanges, and the other a co-reactant, etchant, by-product or radical that it may meet. Such reactions run where doses overlap, and are only analogues of those on a surface. The reaction was listed by rule, so the same pair may react faster in another way, and its molecules may never have been made. Each is taken as a monomer, though some, such as BH3 and many of Al's, dimerise. Formulas show which atoms are joined, and no multiple bonds.", "method": {"program": "PySCF 2.15.1, in Gaussian basis sets with density fitting. Elements beyond Kr have scalar-relativistic core potentials, and lighter ones no relativity.", "search": "The learned potential OrbMol-v2 searched each molecule's shapes, conformers and spins. It sought the path from random guesses with the bonds half made, and by drawing the free molecules together, and followed each saddle down on both sides. Isomers of one complex are taken to interconvert freely.", "structures": "The lowest few forms of each molecule and the lowest path's saddles were relaxed in ωB97X-D3(BJ), in def2-TZVP with def2-SVP on C and H. So were that path's intermediates, and the reactants' complex and the deepest one where the potential binds them by over 34 kJ/mol, in one whole spin. That functional also gave the harmonic vibrations (by finite differences), the dipoles, the Mayer bond orders and the Hirshfeld charges, whose free atoms are spherical, spin-restricted Hartree–Fock ones.", "energies": "Single points on those structures in def2-TZVPD, with no counterpoise correction. ωB97M-V is the main method, and each molecule has the spin that is lowest in it. Open shells are unrestricted, and so is a singlet saddle, pair's complex or molecule with a partly filled d shell, where ωB97X-D3(BJ) finds that lower. Those states were tested for stability only in that functional, from which the others start. The d⁰ molecules of Cr, Ru and Os were tested too, unless a doubt says otherwise, but are taken as open shells only where all four functionals prefer that by 8 kJ/mol or more, since exact exchange favours it. Other singlet molecules are restricted and untested. r²SCAN has no exact exchange, and usually puts barriers too low. Spin–orbit coupling is left out, but for the levels of free O, OH and halogen atoms, which are from separate first-order PBE0 runs in our DFT code.", "CCSD(T)": "On restricted Hartree–Fock orbitals with a frozen core, in def2-TZVPP, plus MP2's change on going to def2-QZVPP. It isn't extrapolated to a complete basis. Transition metals' outer s and p shells, and the d shells of Ga to Br and In to I, are correlated in these valence bases with no counterpoise correction, which overbinds their saddles and complexes (by up to 26 kJ/mol, or 39%, in a few tests in MP2).", "thermal_terms": "Ideal gases at 1 bar, of rigid rotors with unscaled harmonic vibrations, each in one conformer. The entropy of modes under about 100 cm⁻¹ is damped by Grimme's formula. All the methods share these terms.", "rates": "Transition-state theory from the free reactants over each saddle, with Eckart's tunnelling. That is in series with their meeting, as hard spheres 5 Å across, and with the products' parting, by detailed balance with such a meeting (or for a single product, with its falling apart at kT/h). They're forward rates, in the limit of high pressure, with any complex in a steady state. An error of 10 kJ/mol changes one eightfold at 300 °C. The shared entropies' error can be tenfold too, and isn't in the spread."}, "known_errors": ["Against measurements on small molecules, ωB97M-V missed three of our five marks. Its reaction enthalpies are off by 7 kJ/mol on average (8%) in 27 cases with no transition metal, which passed, and by 20 (24%) in 14 with one, which missed. Its 16 rates of abstraction are off threefold on average, which passed. Its 12 other rates are off twentyfold, and their changes between like cases by 106%, which missed. The worst are its only two of transition metals: Ti(NMe2)4 with NH3 is ten million times too slow, for no known reason, and Fe(CO)4 with H2, which changes spin, 20,000 times too fast. Its 20 activation energies are off by 7 kJ/mol (42%), which missed. In that order CCSD(T), which lacks that Ti case, is off by 6%, 16%, elevenfold, eightfold and 21%. Four more cases have no calculated rate. Nearly all the rates are of silanes and germanes, and none is of Mo, W, Ru, Rh or Ir, nor of an exchange between centres, a silylation, an addition to an oxo or a transfer of O.", "In 47 random cases with a rate, most of them small, a separate search from other random starts gave one over ten times higher in 1 (2%), by 300,000 times, and over ten times lower in 2.", "DFT refines only the potential's lowest saddle for a stage, unless that fails. "], "molecules": {"ZnCl2": {"spin": "singlet", "reacting_bonds": ["Zn–Cl 2.08 Å, order 1.10"], "charges_e": ["Zn +0.56"], "dipole_D": 0.03, "symmetry_number": 2}, "Zn(C2H5)2": {"spin": "singlet", "reacting_bonds": ["Zn–C 1.96 Å, order 0.97"], "charges_e": ["Zn +0.48"], "dipole_D": 0.13, "symmetry_number": 2}, "Zn(C2H5)Cl": {"spin": "singlet", "reacting_bonds": ["Zn–C 1.94 Å, order 1.04", "Zn–Cl 2.11 Å, order 1.02"], "charges_e": ["Zn +0.50"], "dipole_D": 2.61, "symmetry_number": 1}}, "reaction_enthalpy_at_298_K_kJ_mol": {"ωB97M-V": -36.8, "PW6B95-D3(BJ)": -38.8, "PBE0-D3(BJ)": -38.2, "r²SCAN-D4": -39.5, "CCSD(T)": -36.0, "range": "3.5 kJ/mol, 9% of their mean size", "signs": "agree"}, "of_which_zero_point_kJ_mol": 2.0, "reaction_entropy_at_298_K_J_mol_K": 12.8, "ωB97M-V_reaction_free_energy_at_1_bar_kJ_mol": {"100 °C": -41.9, "200 °C": -43.5, "300 °C": -45.1, "400 °C": -46.6}, "paths": [{"whole_spin": "singlet", "tries": 80, "path": "The lowest found. A lower one may exist.", "stages": [{"no_saddle_in_DFT": "On the potential the free reactants can fall together into the products' complex with no barrier. ωB97X-D3(BJ) single points at 22 places on that approach, from +2 to -78 kJ/mol over those molecules in their lowest spins, rise by 8 kJ/mol, so there may be a barrier of up to about that, but a search from their top found no saddle of this reaction."}], "lowest_complexes_found": [{"what": "the products' complex", "enthalpy_over_the_free_reactants_at_298_K_kJ_mol": {"ωB97M-V": -116.2, "PW6B95-D3(BJ)": -116.8, "PBE0-D3(BJ)": -118.7, "r²SCAN-D4": -123.0, "range": "6.8 kJ/mol, 6% of their mean size", "signs": "agree"}, "entropy_at_298_K_J_mol_K": -149.1, "parting": ["Zn–Cl 2.34 Å, order 0.52", "Zn–C 5.16 Å, order 0.00"], "forming": ["Zn–C 1.96 Å, order 1.06", "Zn–Cl 2.30 Å, order 0.57"], "other_bonds_between_the_two": ["Cl–Zn 2.34 Å, order 0.52"], "charge_on_the_first_reactants_atoms_e": -0.03}]}], "rates": {"no_saddle": "The methods enter only by the reaction's free energy, so their agreement says nothing of the rate's error.", "°C": [100, 200, 300, 400], "log10_rate_constant_cm3_per_molecule_and_s": {"hard spheres": [-9.6, -9.5, -9.5, -9.4]}, "ωB97M-V_log10_chance_per_collision": [0.0, 0.0, 0.0, 0.0], "ωB97M-V_limited_at_300_°C_by": "the reactants' meeting, so this is only a ceiling, and the need to line up can make the real rate far lower"}, "doubts": ["Some of these results are doubtful; see the notes after them."], "notes_on_the_results": {"doubts": ["A stage of the singlet path has no saddle in DFT, and its rate takes that stage to be no bottleneck."]}, "run_times": ["search over shapes, conformers and spins, with the learned potential OrbMol-v2, 3 runs (3 to 15 atoms): 11 to 30 s each on 4 vCPUs (AMD EPYC, Intel Xeon).", "ωB97X-D3(BJ) relaxations and vibrations, and single points in four functionals, in PySCF, 2 runs (3 to 9 atoms): 63 to 205 s each on 4 vCPUs (AMD EPYC, Intel Xeon).", "ωB97X-D3(BJ) relaxations and vibrations, and single points in four functionals, in PySCF (15 atoms): 303 s on 8 vCPUs (AMD EPYC).", "search for a reaction's path, with the learned potential OrbMol-v2 (18 atoms): 723 s on 16 vCPUs (AMD EPYC).", "ωB97X-D3(BJ) single points along a path, and a saddle search from its top, in PySCF (18 atoms): 6,622 s on 8 vCPUs (AMD EPYC).", "ωB97X-D3(BJ) relaxation of a complex, its vibrations, and single points in four functionals, in PySCF (18 atoms): 1,675 s on 8 vCPUs (AMD EPYC).", "CCSD(T) in a triple-zeta basis, and MP2 in that and a quadruple-zeta one, in PySCF (3 atoms): 117 s on 4 vCPUs (Intel Xeon).", "CCSD(T) in a triple-zeta basis, and MP2 in that and a quadruple-zeta one, in PySCF (15 atoms): 1,568 s on 16 vCPUs (AMD EPYC).", "CCSD(T) in a triple-zeta basis, and MP2 in that and a quadruple-zeta one, in PySCF (9 atoms): 350 s on 8 vCPUs (AMD EPYC)."]}